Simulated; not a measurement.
{"material": "C2/c CaAl₄O₇(100) on P4₂/mnm NiF₂(101)", "family": "junctions of semiconductors and insulators", "design": {"substrate": "NiF2", "film": "CaAl4O7", "fit": 1}, "method": "One abrupt interface between two stoichiometric slabs in vacuum, at 0 K, with the film strained to the substrate. Indices are on the axes of each space group's standard setting. Each crystal was relaxed beforehand in r²SCAN+rVV10 in VASP. The learned potential PET-MAD ranked its faces and endings, and with D3 chose the arrangement, and but for magnetic metals and some other magnets set the film's thinning and inner displacements and each slab's far face, which DFT holds as they are. r²SCAN+rVV10 in our DFT code (PAW, 480 eV, dipole correction) relaxed up to 6 Å on each side of the interface, and the same atoms of each slab alone, for up to three pairs of endings. The values are those of the pair with the highest work of separation less the cost of its two cuts, which is the potential's less what the bare slabs gain in DFT. Band edges are those of the unstrained bulk crystals in HSE06, plus any spin–orbit shift from r²SCAN in VASP, lined up by the atoms' potentials in each slab's middle, and followed to the interface along any field there.", "check_against_measurements": {"summary": "The valence offsets were compared with published measurements on 103 pairs, whatever face was measured, and the conduction offsets on 40, many of them derived from measured gaps. They were 0.91 and 0.93 eV off (root mean square). Half of the valence offsets were within 0.38 eV, but 19 missed by over 1 eV, and the worst by 3.9 eV. Sorted afterwards, those with a face that is said to be made neutral by a partly filled plane, or with a warning of a field, did no better than predicting no change, and those with a gap of over 6 eV were about 1.2 eV off. The work and the dipole are unchecked. About a fifth of the library was added after this comparison: most of its magnets, ordered alloys and semimetals, every crystal of over 24 atoms, and those with Pr, Nd or a noble gas.", "properties": {"valence offset": {"bar": "missed, with a mean error in a change of 0.92 eV, against a bar of 0.35 and 1.76 for predicting no change", "least_change_taken_as_resolved": "0.95 eV"}, "conduction offset": {"bar": "missed, with a mean error in a change of 0.70 eV, against a bar of 0.35 and 1.42 for predicting no change", "least_change_taken_as_resolved": "0.95 eV"}}}, "warnings": ["HSE06 can miss a magnet's gap by over 1 eV. It makes those of iron(III)'s and chromium(III)'s oxides too wide, and those of manganese(II)'s compounds too narrow.", "Nothing tests how far the two crystals would react in time, or whether this interface could be grown. Other faces, endings or oxygen contents can give very different values."], "caution": "Some of these results are doubtful; see the notes after them.", "substrate": {"formula": "NiF2", "space_group": "P4_2/mnm", "lattice_lengths_A": [4.618, 4.618, 3.058], "face": "(101)", "cells_in_the_ending": 1, "outer_planes_before_relaxing": "F₂, Ni₂ at 0.8 Å, F₂ at 1.5 Å, F₂ at 2.5 Å", "on_the_relaxed_bare_face": "each element's outermost atom lies at a depth of 0.0 Å for F and 0.8 Å for Ni", "space_group_note": "The group is that without the spins. The cell was relaxed in a magnetic order of lower symmetry.", "hse06_gap_eV": 5.99, "r2scan_rvv10_gap_without_spin_orbit_coupling_eV": 3.04, "spin_orbit_coupling_included": false, "bare_ionisation_energy_eV": 8.78, "bare_electron_affinity_eV": 2.79}, "film": {"formula": "CaAl4O7", "space_group": "C2/c", "lattice_lengths_A": [12.825, 8.862, 5.441], "face": "(100)", "cells_in_the_ending": 1, "outer_planes_before_relaxing": "CaO, Al₂O₄ at 1.4 Å, Al₂ at 2.0 Å, O₂ at 2.4 Å (the cut goes through a plane of Ca₂O₂, and leaves it partly filled, with CaO)", "on_the_relaxed_bare_face": "each element's outermost atom lies at a depth of 0.0 Å for O, 0.5 Å for Ca and 1.0 Å for Al", "note": "The lattice lengths are the unstrained crystal's, and the bare levels the strained film's.", "hse06_gap_eV": 5.88, "r2scan_rvv10_gap_without_spin_orbit_coupling_eV": 4.73, "spin_orbit_coupling_included": false, "bare_ionisation_energy_eV": 7.42, "bare_electron_affinity_eV": 1.54}, "fit": "1 cell of CaAl₄O₇(100) on 2 of NiF₂(101), with [001] along [10-1], in 51.2 Å² and 168 atoms; the film is strained by +4.2% and +1.8% in the plane and −2.1% along its normal", "values": {"valence_offset_eV": 0.37, "conduction_offset_eV": 0.26, "work_of_separation_J_per_m2": 1.18, "shortest_distance_across_A": 1.86, "interface_dipole_eV": -0.99, "alignment": "staggered (type II), with the lower conduction edge in NiF₂ and the higher valence edge in CaAl₄O₇"}, "standard_errors": {}, "definitions": {"valence_offset_eV": "The film's valence edge less the substrate's.", "conduction_offset_eV": "The film's conduction edge less the substrate's.", "work_of_separation_J_per_m2": "The energy to part the interface into two relaxed slabs, with the film still strained.", "shortest_distance_across_A": "The shortest distance between an atom of the substrate and one of the film.", "interface_dipole_eV": "How far joining raises the film's levels against the substrate's, from where a common vacuum level puts them."}, "search": ["the learned potential PET-MAD, with D3's dispersion, relaxed 32 placings, and has a work of separation of 1.08 J/m² for this one", "NiF₂ ends, before relaxing and in one cell of its face, in F₂, Ni₂ at 0.8 Å, F₂ at 1.5 Å, F₂ at 2.5 Å", "CaAl₄O₇ ends, before relaxing and in one cell of its face, in CaO, Al₂O₄ at 1.4 Å, Al₂ at 2.0 Å, O₂ at 2.4 Å (the cut goes through a plane of Ca₂O₂, and leaves it partly filled, with CaO)", "the potential has no spin, and was given Mg in place of Ni"], "other_endings": [], "bonding": "shortest distance across 1.86 Å (Al–F, the film's atom first); contacts within 1.17 times their covalent radii and 0.7 Å of both atoms' shortest: Al–F 3.9 per nm² at 1.86–2.03 Å, O–Ni 5.9 per nm² at 1.90–2.17 Å, Ca–F 2.0 per nm² at 2.30 Å", "magnetism": ["bulk NiF₂ is antiferromagnetic, with 1.7 µB on Ni, which came lowest from 7 collinear starts in VASP's r²SCAN before it was relaxed, by 14 meV for each magnetic atom; longer and non-collinear orders weren't tried, and the real crystal's may differ", "in our DFT code's spheres, which differ from VASP's, its magnetic atoms nearest the interface have 1.6 to 1.7 µB on Ni, against 1.7 µB on Ni at the bare face; inside the slab they have 1.7 µB on Ni", "NiF₂'s cells are counted as magnetic ones, and its slab's moments needn't cancel", "with spins started as in the bulk, the joined cell has 0.0 µB, and its parts 0.0"], "moments_of_the_structures_atoms_bohr_magnetons": [-0.0, 0.0, 1.65, -1.65, -0.03, 0.03, -0.05, 0.05, 1.69, -1.69, -0.04, 0.04, -0.04, 0.04, 1.7, -1.7, -0.04, 0.04, -0.04, 0.04, 1.7, -1.7, -0.04, 0.04, -0.04, 0.04, 1.7, -1.7, -0.04, 0.04, -0.03, 0.03, 1.7, -1.7, -0.04, 0.04, -0.04, 0.04, 1.69, -1.7, -0.06, 0.03, -0.04, 0.04, 1.65, -1.64, -0.0, 0.0, -0.0, 0.0, 1.65, -1.65, -0.03, 0.03, -0.05, 0.05, 1.69, -1.69, -0.04, 0.04, -0.04, 0.04, 1.7, -1.7, -0.04, 0.04, -0.04, 0.04, 1.7, -1.7, -0.04, 0.04, -0.04, 0.04, 1.7, -1.7, -0.04, 0.04, -0.04, 0.04, 1.7, -1.7, -0.04, 0.03, -0.03, 0.03, 1.69, -1.69, -0.03, 0.03, -0.03, 0.02, 1.69, -1.68, 0.0, 0.0, 0.0, -0.0, 0.0, -0.0, -0.0, -0.0, -0.0, 0.0, 0.0, -0.0, 0.0, 0.0, 0.0, 0.0, -0.0, -0.0, 0.0, 0.0, 0.0, -0.0, 0.0, -0.0, -0.0, 0.0, 0.0, 0.0, 0.0, 0.0, -0.0, 0.0, -0.0, 0.0, 0.0, 0.0, -0.0, -0.0, -0.0, 0.0, 0.0, -0.0, -0.0, 0.0, 0.0, -0.0, -0.0, -0.0, 0.0, 0.0, -0.0, 0.0, -0.0, -0.0, 0.0, 0.0, 0.0, -0.0, 0.0, -0.0, 0.0, 0.0, 0.0, 0.0, 0.0, -0.0, -0.0, -0.0, -0.0, -0.04, 0.0, 0.04, 0.0, 0.05], "structure": {"cell_A": [[0.0, 5.539, 0.0], [-9.237, 0.0, 0.0], [0.0, 0.0, 50.4]], "symbols": "F F Ni Ni F F F F Ni Ni F F F F Ni Ni F F F F Ni Ni F F F F Ni Ni F F F F Ni Ni F F F F Ni Ni F F F F Ni Ni F F F F Ni Ni F F F F Ni Ni F F F F Ni Ni F F F F Ni Ni F F F F Ni Ni F F F F Ni Ni F F F F Ni Ni F F F F Ni Ni F F Ca O O O O O Al Al Al Al O O O O Al Al Al Al O O O O Ca Ca O O O O O O Al Al Al Al O O O O Al Al Al Al O O O O Ca Ca O O O O O O Al Al Al Al O O O O Al Al Al Al O O O O Ca O", "substrate_atoms": 96, "positions_from_the_learned_potential_A": [[-3.25, 5.07, 6.61], [-3.68, 2.3, 6.61], [-9.1, 0.77, 7.39], [-2.44, 3.54, 7.39], [-1.4, 1.9, 8.05], [-0.91, 4.67, 8.05], [-3.23, 3.4, 9.17], [-3.7, 0.63, 9.17], [-0.02, 4.57, 9.87], [-2.29, 1.8, 9.87], [-1.4, 0.2, 10.64], [-0.91, 2.97, 10.64], [-3.22, 1.74, 11.63], [-3.71, 4.5, 11.63], [-0.0, 2.9, 12.41], [-2.31, 0.13, 12.41], [-1.4, 4.07, 13.18], [-0.91, 1.3, 13.18], [-3.22, 0.05, 14.18], [-3.71, 2.82, 14.18], [-0.0, 1.21, 14.96], [-2.31, 3.98, 14.96], [-1.4, 2.38, 15.73], [-0.91, 5.15, 15.73], [-3.22, 3.9, 16.73], [-3.71, 1.13, 16.73], [0.0, 5.06, 17.5], [-2.31, 2.29, 17.5], [-1.4, 0.69, 18.28], [-0.91, 3.46, 18.28], [-3.22, 2.21, 19.28], [-3.71, 4.98, 19.28], [-0.0, 3.38, 20.05], [-2.31, 0.61, 20.05], [-1.39, 4.55, 20.78], [-0.86, 1.74, 20.81], [-3.22, 0.57, 21.8], [-3.73, 3.33, 21.81], [-9.19, 1.66, 22.61], [-2.29, 4.51, 22.51], [-1.37, 2.88, 23.15], [-0.86, 0.06, 23.35], [-3.23, 4.35, 24.23], [-3.74, 1.69, 24.24], [-4.54, 0.01, 24.96], [-2.24, 2.74, 24.82], [-1.63, 1.19, 25.69], [-1.18, 3.99, 25.77], [-7.87, 5.07, 6.61], [-8.3, 2.3, 6.61], [-4.49, 0.77, 7.39], [-7.06, 3.54, 7.39], [-6.01, 1.9, 8.05], [-5.53, 4.67, 8.05], [-7.84, 3.4, 9.17], [-8.32, 0.63, 9.17], [-4.64, 4.57, 9.87], [-6.9, 1.8, 9.87], [-6.02, 0.2, 10.64], [-5.53, 2.97, 10.64], [-7.84, 1.74, 11.63], [-8.33, 4.5, 11.63], [-4.62, 2.9, 12.41], [-6.93, 0.13, 12.41], [-6.02, 4.07, 13.18], [-5.53, 1.3, 13.18], [-7.84, 0.05, 14.18], [-8.33, 2.82, 14.18], [-4.62, 1.21, 14.96], [-6.93, 3.98, 14.96], [-6.02, 2.38, 15.73], [-5.53, 5.15, 15.73], [-7.84, 3.9, 16.73], [-8.33, 1.13, 16.73], [-4.62, 5.06, 17.5], [-6.93, 2.29, 17.5], [-6.02, 0.69, 18.28], [-5.53, 3.46, 18.28], [-7.84, 2.21, 19.28], [-8.33, 4.98, 19.28], [-4.62, 3.38, 20.05], [-6.93, 0.61, 20.05], [-6.04, 4.52, 20.83], [-5.56, 1.79, 20.81], [-7.8, 0.52, 21.88], [-8.32, 3.29, 21.86], [-4.69, 1.74, 22.55], [-6.95, 4.43, 22.66], [-6.07, 2.86, 23.47], [-5.49, 0.05, 23.24], [-7.78, 4.4, 24.63], [-8.45, 1.66, 24.53], [-0.11, 5.53, 25.31], [-6.98, 2.72, 25.37], [-6.08, 1.03, 25.58], [-5.11, 3.75, 26.13], [-2.61, 3.79, 43.24], [-0.53, 4.65, 43.79], [-4.25, 2.3, 42.87], [-4.68, 4.88, 43.04], [-2.32, 0.27, 42.21], [-7.1, 3.07, 42.93], [-0.65, 0.48, 42.58], [-8.66, 3.68, 42.76], [-4.01, 0.72, 42.25], [-5.51, 3.47, 42.44], [-0.55, 2.3, 42.13], [-8.62, 5.14, 41.71], [-4.54, 0.88, 40.56], [-5.33, 3.65, 40.6], [-0.98, 2.31, 40.26], [-8.58, 5.09, 39.97], [-4.29, 2.47, 39.72], [-5.41, 5.19, 39.65], [-2.58, 2.92, 39.85], [-7.06, 0.09, 39.35], [-0.61, 0.73, 39.57], [-9.05, 3.45, 39.57], [-7.59, 2.0, 38.21], [-1.97, 4.78, 38.21], [-5.07, 2.0, 38.21], [-4.49, 4.77, 38.21], [-8.94, 0.56, 36.85], [-0.61, 3.33, 36.85], [-7.04, 3.83, 36.78], [-2.52, 1.06, 36.78], [-5.35, 4.28, 36.75], [-4.21, 1.51, 36.75], [-8.6, 4.47, 36.28], [-0.95, 1.7, 36.29], [-5.26, 0.33, 35.89], [-4.29, 3.11, 35.89], [-8.92, 4.58, 34.52], [-0.65, 1.81, 34.52], [-5.58, 0.44, 34.12], [-3.99, 3.21, 34.12], [-8.83, 0.64, 33.65], [-0.74, 3.4, 33.66], [-7.14, 1.08, 33.62], [-2.43, 3.85, 33.62], [-5.24, 4.35, 33.56], [-4.34, 1.58, 33.56], [-2.97, 0.13, 32.19], [-6.59, 2.91, 32.2], [-0.45, 0.13, 32.19], [-9.11, 2.9, 32.2], [-4.3, 4.22, 30.82], [-5.09, 1.45, 30.86], [-2.32, 1.97, 30.42], [-7.07, 4.79, 31.0], [-0.61, 2.5, 30.63], [-8.73, 5.25, 30.79], [-3.96, 2.63, 30.17], [-5.57, 5.37, 30.35], [-0.39, 4.1, 29.83], [-8.72, 1.28, 29.91], [-4.39, 2.61, 28.39], [-5.55, 5.36, 28.59], [-0.83, 4.16, 28.05], [-8.48, 1.43, 28.12], [-4.26, 4.37, 27.7], [-5.45, 1.32, 27.53], [-2.55, 4.48, 28.18], [-7.02, 2.12, 27.49], [-0.53, 2.51, 27.78], [-9.08, 5.48, 27.4], [-2.32, 1.23, 27.89], [-4.07, 0.45, 26.78]], "relaxed_positions_A": [[-3.25, 5.07, 6.61], [-3.68, 2.3, 6.61], [-9.1, 0.77, 7.39], [-2.44, 3.54, 7.39], [-1.4, 1.9, 8.05], [-0.91, 4.67, 8.05], [-3.23, 3.4, 9.17], [-3.7, 0.63, 9.17], [-0.02, 4.57, 9.87], [-2.29, 1.8, 9.87], [-1.4, 0.2, 10.64], [-0.91, 2.97, 10.64], [-3.22, 1.74, 11.63], [-3.71, 4.5, 11.63], [0.0, 2.9, 12.41], [-2.31, 0.13, 12.41], [-1.4, 4.07, 13.18], [-0.91, 1.3, 13.18], [-3.22, 0.05, 14.18], [-3.71, 2.82, 14.18], [0.0, 1.21, 14.96], [-2.31, 3.98, 14.96], [-1.4, 2.38, 15.73], [-0.91, 5.15, 15.73], [-3.22, 3.9, 16.73], [-3.71, 1.13, 16.73], [0.0, 5.06, 17.5], [-2.31, 2.29, 17.5], [-1.4, 0.69, 18.28], [-0.91, 3.46, 18.28], [-3.22, 2.21, 19.28], [-3.71, 4.98, 19.28], [0.0, 3.38, 20.05], [-2.31, 0.61, 20.05], [-1.4, 4.54, 20.79], [-0.86, 1.74, 20.83], [-3.18, 0.59, 21.84], [-3.74, 3.35, 21.84], [-9.18, 1.67, 22.65], [-2.26, 4.5, 22.56], [-1.41, 2.83, 23.25], [-0.76, 0.01, 23.37], [-3.16, 4.41, 24.31], [-3.79, 1.71, 24.3], [-4.59, 0.0, 24.99], [-2.31, 2.77, 24.96], [-1.66, 1.14, 25.7], [-1.08, 3.95, 25.83], [-7.87, 5.07, 6.61], [-8.3, 2.3, 6.61], [-4.49, 0.77, 7.39], [-7.06, 3.54, 7.39], [-6.01, 1.9, 8.05], [-5.53, 4.67, 8.05], [-7.84, 3.4, 9.17], [-8.32, 0.63, 9.17], [-4.64, 4.57, 9.87], [-6.9, 1.8, 9.87], [-6.02, 0.2, 10.64], [-5.53, 2.97, 10.64], [-7.84, 1.74, 11.63], [-8.33, 4.5, 11.63], [-4.62, 2.9, 12.41], [-6.93, 0.13, 12.41], [-6.02, 4.07, 13.18], [-5.53, 1.3, 13.18], [-7.84, 0.05, 14.18], [-8.33, 2.82, 14.18], [-4.62, 1.21, 14.96], [-6.93, 3.98, 14.96], [-6.02, 2.38, 15.73], [-5.53, 5.15, 15.73], [-7.84, 3.9, 16.73], [-8.33, 1.13, 16.73], [-4.62, 5.06, 17.5], [-6.93, 2.29, 17.5], [-6.02, 0.69, 18.28], [-5.53, 3.46, 18.28], [-7.84, 2.21, 19.28], [-8.33, 4.98, 19.28], [-4.62, 3.38, 20.05], [-6.93, 0.61, 20.05], [-6.08, 4.5, 20.83], [-5.54, 1.77, 20.8], [-7.76, 0.53, 21.9], [-8.36, 3.31, 21.88], [-4.67, 1.73, 22.57], [-6.96, 4.42, 22.69], [-6.1, 2.82, 23.49], [-5.45, 0.0, 23.22], [-7.74, 4.42, 24.67], [-8.43, 1.69, 24.57], [-0.06, 5.55, 25.34], [-6.94, 2.72, 25.4], [-6.14, 0.97, 25.65], [-5.08, 3.71, 26.14], [-2.62, 3.78, 43.22], [-0.53, 4.64, 43.77], [-4.26, 2.29, 42.85], [-4.69, 4.87, 43.02], [-2.33, 0.27, 42.19], [-7.11, 3.07, 42.91], [-0.66, 0.47, 42.57], [-8.67, 3.67, 42.75], [-4.02, 0.71, 42.23], [-5.52, 3.46, 42.42], [-0.55, 2.3, 42.12], [-8.63, 5.13, 41.69], [-4.55, 0.88, 40.54], [-5.34, 3.64, 40.58], [-0.99, 2.31, 40.24], [-8.59, 5.08, 39.95], [-4.3, 2.46, 39.71], [-5.42, 5.18, 39.63], [-2.59, 2.91, 39.83], [-7.07, 0.08, 39.33], [-0.62, 0.72, 39.56], [-9.06, 3.44, 39.55], [-7.6, 2.0, 38.19], [-1.98, 4.77, 38.19], [-5.08, 2.0, 38.19], [-4.5, 4.77, 38.2], [-8.95, 0.56, 36.83], [-0.61, 3.32, 36.83], [-7.05, 3.82, 36.76], [-2.52, 1.05, 36.77], [-5.36, 4.27, 36.74], [-4.22, 1.51, 36.73], [-8.61, 4.46, 36.26], [-0.96, 1.69, 36.27], [-5.27, 0.33, 35.87], [-4.3, 3.1, 35.87], [-8.93, 4.57, 34.5], [-0.66, 1.8, 34.5], [-5.59, 0.44, 34.11], [-4.0, 3.21, 34.1], [-8.84, 0.63, 33.63], [-0.74, 3.39, 33.64], [-7.15, 1.07, 33.6], [-2.44, 3.84, 33.6], [-5.25, 4.34, 33.54], [-4.35, 1.57, 33.54], [-2.98, 0.12, 32.18], [-6.6, 2.9, 32.18], [-0.46, 0.12, 32.17], [-9.12, 2.89, 32.18], [-4.3, 4.21, 30.81], [-5.1, 1.44, 30.85], [-2.32, 1.96, 30.42], [-7.08, 4.78, 30.99], [-0.61, 2.5, 30.61], [-8.74, 5.25, 30.77], [-3.96, 2.62, 30.17], [-5.58, 5.36, 30.34], [-0.4, 4.1, 29.8], [-8.7, 1.28, 29.89], [-4.4, 2.6, 28.4], [-5.56, 5.35, 28.58], [-0.82, 4.14, 28.0], [-8.47, 1.44, 28.1], [-4.27, 4.36, 27.69], [-5.47, 1.32, 27.54], [-2.54, 4.47, 28.12], [-7.02, 2.17, 27.5], [-0.56, 2.47, 27.8], [-9.04, 5.46, 27.39], [-2.34, 1.21, 27.9], [-4.08, 0.45, 26.77]], "largest_force_eV_per_A": 0.118}, "notes_on_the_results": {"warnings": ["In the slab of CaAl₄O₇, the elements' potentials have shifted from the bulk's by amounts that differ by 0.61 eV, and their mean places its edges.", "CaAl₄O₇'s bare levels, and so the dipole, are those of its partly filled plane, and may be far from a real surface's. So may the line-up, where the crystals hardly bond.", "The joined cell has rearranged, moving an atom of Ca in CaAl₄O₇ by 1.8 Å, and another search could end elsewhere."]}, "run_times": ["structure search with the learned potential PET-MAD and D3 (168 atoms): 495 s on 16 vCPUs (AMD EPYC).", "r²SCAN+rVV10 potentials and edges of a bulk crystal in our DFT code, 2 runs (6 to 24 atoms): 5 to 6 s each on 16 vCPUs (AMD EPYC).", "HSE06 band edges of a bulk crystal in our DFT code, 2 runs (6 to 24 atoms): 12 to 16 s each on 16 vCPUs (AMD EPYC, Intel Xeon).", "r²SCAN+rVV10 relaxation of a slab in our DFT code, 3 runs (72 to 168 atoms): 41 to 1,746 s each on 16 vCPUs (AMD EPYC).", "r²SCAN+rVV10 single point of a slab in our DFT code, 3 runs (72 to 168 atoms): 20 to 310 s each on 16 vCPUs (AMD EPYC, Intel Xeon)."]}